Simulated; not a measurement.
{"property": "segregation of a dopant, solute or vacancy to a planar fault", "host": "AlN", "host_structure": "wurtzite", "fault": "I2 stacking fault on (0 0 0 1)", "guest": "Ge on a site of Al, at a charge of +1", "series": ["Guests on sites of Al at the I2 stacking fault on (0 0 0 1) in wurtzite AlN"], "definition": "A segregation energy is that of the cell with the guest at a site, less that with it at the reference, 12.2 Å from the fault's middle. A negative one means that the fault binds the guest. The cell has a uniform background of opposite charge, and no free carriers. The record is for this charge alone, which needn't be the stable one. The fault is polar: in r²SCAN an electron's potential energy steps by −0.576 eV across it, as the height rises towards the cation face. So a positive guest lies 0.576 eV higher anywhere above the fault, until free carriers screen the step. Its energies are shifted to count from the crystal on the other side, with the repeated cell's own field taken out. Every method takes r²SCAN's step, so they agree more than they otherwise would.", "method": "r²SCAN, with plane waves and PAW, in a fixed periodic cell of 240 sites, in which the faults lie 25 Å apart and the guest 10.8 Å from its images. The learned potential PET-MAD, which knows no charge, relaxed 24 starts, with the guest or its neighbours pushed off each site. r²SCAN relaxed every atom, from each ideal site, shaken and without symmetry. The plane waves faded out smoothly about a cutoff of 510 eV, with Gaussian smearing of 0.01 eV, and energies are taken to zero width. The k-mesh was 2×2×1, shifted off Γ. The DFT code's search for lower electronic states ran on each final structure, and included magnetic ones. HSE06 and PBEsol repeated the main sites as single points on r²SCAN's structures, at 480 and 480 eV. The structures were scaled by 1.002 for PBEsol, which brings the pure host to that functional's own volume. There is no spin–orbit coupling, and no vibration or temperature. Neighbours are listed out to 2.30 Å, or to 1.22 times the nearest one's distance if that is more.", "known_errors": "No segregation energy has been checked against a measurement. Wider or longer cells moved ten guests' energies by 0.003 eV (3%) on average, and at most by 0.019. A search with about three times the starts, and harder shakes, changed one of 32 cases drawn at random by over 0.01 eV: an interstitial H, by 0.08. None of those guests had a lone pair.", "segregation_energy_on_the_site_nearest_the_fault's_middle_eV": {"r2SCAN": 0.227, "HSE06": 0.23, "PBEsol": 0.234}, "agreement": "The methods agree on the sign. They span 0.007, or 3% of their mean size.", "lowest_site_near_the_fault": {"height_ang": -4.71, "segregation_energy_eV": {"r2SCAN": 0.003, "HSE06": 0.001, "PBEsol": 0.01}}, "sites": [{"height_ang": 0.3, "segregation_energy_eV": {"r2SCAN": 0.227, "HSE06": 0.23, "PBEsol": 0.234}, "r2SCAN": {"without_the_guest": {"stacking": "cubic", "neighbours_ang": "3 N at 1.894, 1 N at 1.908", "bader_charge_e": 2.49}, "neighbours_ang": "3 N at 1.878, 1 N at 1.891", "move_off_the_site_ang": 0.01, "bader_charge_e": 2.04, "gap_on_a_mesh_that_misses_the_band_edges_eV": 4.46}}, {"height_ang": -2.22, "segregation_energy_eV": {"r2SCAN": 0.047, "HSE06": 0.046, "PBEsol": 0.055}, "r2SCAN": {"without_the_guest": {"stacking": "cubic", "neighbours_ang": "3 N at 1.890, 1 N at 1.909", "bader_charge_e": 2.5}, "neighbours_ang": "3 N at 1.873, 1 N at 1.887", "move_off_the_site_ang": 0.0, "bader_charge_e": 2.06, "gap_on_a_mesh_that_misses_the_band_edges_eV": 4.6}}, {"height_ang": 2.81, "segregation_energy_eV": {"r2SCAN": 0.475}, "r2SCAN": {"without_the_guest": {"stacking": "hexagonal", "neighbours_ang": "4 N at 1.894", "bader_charge_e": 2.5}, "neighbours_ang": "4 N at 1.878", "move_off_the_site_ang": 0.01, "bader_charge_e": 2.05, "gap_on_a_mesh_that_misses_the_band_edges_eV": 4.48}}, {"height_ang": -4.71, "segregation_energy_eV": {"r2SCAN": 0.003, "HSE06": 0.001, "PBEsol": 0.01}, "r2SCAN": {"without_the_guest": {"stacking": "hexagonal", "neighbours_ang": "3 N at 1.890, 1 N at 1.896", "bader_charge_e": 2.5}, "neighbours_ang": "3 N at 1.873, 1 N at 1.878", "move_off_the_site_ang": 0.0, "bader_charge_e": 2.08, "gap_on_a_mesh_that_misses_the_band_edges_eV": 4.78}}, {"height_ang": 10.29, "segregation_energy_eV": {"r2SCAN": 0.576}, "r2SCAN": {"without_the_guest": {"stacking": "hexagonal", "neighbours_ang": "3 N at 1.890, 1 N at 1.896", "bader_charge_e": 2.5}, "neighbours_ang": "4 N at 1.874", "move_off_the_site_ang": 0.0, "bader_charge_e": 2.08, "gap_on_a_mesh_that_misses_the_band_edges_eV": 4.82}}, {"height_ang": -12.18, "role": "the reference", "stands_at_eV": 0.0, "r2SCAN": {"without_the_guest": {"stacking": "hexagonal", "neighbours_ang": "3 N at 1.890, 1 N at 1.896", "bader_charge_e": 2.5}, "neighbours_ang": "4 N at 1.874", "move_off_the_site_ang": 0.0, "bader_charge_e": 2.08, "gap_on_a_mesh_that_misses_the_band_edges_eV": 4.89}}], "clean_fault_r2SCAN": {"energy_mJ_per_m2": 210, "expansion_along_the_normal_ang": 0.069, "volume_for_each_site_ang3": 10.44}, "perfect_crystal_r2SCAN": {"space_group": "P6_3mc (186)", "unstrained_cell_to_which_the_indices_refer": {"a_ang": 3.107, "b_ang": 3.107, "c_ang": 4.979, "alpha": 90.0, "beta": 90.0, "gamma": 120.0}, "bulk_modulus_at_fixed_shape_and_sites_GPa": 211, "unstrained_gap_eV": 4.91}, "structures_r2SCAN": {"about": "The atoms are those nearest the guest, in Å from it, with z along the fault's normal.", "cell_ang": [[9.321, -5.382, 0.0], [0.0, 10.763, 0.0], [-1.554, -0.897, 24.964]], "at_a_height_of_0.3_ang": ["Ge 0.000 0.000 0.000", "N -1.541 -0.890 -0.603", "N 0.000 1.779 -0.603", "N 1.541 -0.890 -0.603", "N 0.000 0.000 1.891", "Al 1.576 0.910 2.534", "Al 0.000 -1.820 2.534", "Al -1.576 0.910 2.534", "Al -1.554 -0.897 -2.554", "Al 0.000 1.794 -2.554", "Al 1.554 -0.897 -2.554", "Al -1.552 -2.718 0.014", "Al 1.552 -2.718 0.014", "Al -3.130 0.015 0.014", "Al -1.578 2.704 0.014", "Al 1.578 2.704 0.014", "Al 3.130 0.015 0.014"], "at_the_reference": ["Ge 0.000 0.000 0.000", "N -1.536 -0.887 -0.602", "N 1.536 -0.887 -0.603", "N 0.000 1.774 -0.602", "N 0.000 0.000 1.876", "N 0.000 0.000 -3.094", "Al -1.578 -0.911 2.507", "Al 1.578 -0.911 2.507", "Al 0.000 1.822 2.507", "Al -1.554 -0.897 -2.539", "Al 1.554 -0.897 -2.539", "Al 0.000 1.795 -2.539", "Al 1.577 2.702 0.002", "Al 3.129 0.015 0.002", "Al -1.552 -2.717 0.002", "Al 1.552 -2.717 0.002", "Al -3.129 0.015 0.002", "Al -1.577 2.702 0.002"]}, "run_times": ["r²SCAN relaxation of the perfect crystal, in the DFT code (4 atoms): 10 s on 8 vCPUs (AMD EPYC).", "r²SCAN relaxation of a fault, with single points of it and of the perfect crystal, in the DFT code, 2 runs (20 to 40 atoms): 39 to 118 s each on 16 vCPUs (AMD EPYC).", "a search of a guest's sites and forms on the learned potential PET-MAD (240 atoms): 163 s on 16 vCPUs (AMD EPYC).", "r²SCAN runs of the wide cell without a guest, in the DFT code, 2 runs (240 atoms): 23 to 79 s each on 16 vCPUs (AMD EPYC, Intel Xeon).", "r²SCAN relaxation and single point of a guest at one site, in the DFT code, 6 runs (240 atoms): 165 to 354 s each on 16 vCPUs (AMD EPYC, AMD EPYC 9R45, Intel Xeon).", "HSE06 single points on r²SCAN's structures, in the DFT code (240 atoms): 2,734 s on 32 vCPUs (AMD EPYC 9755).", "PBEsol search for the perfect crystal's volume, in the DFT code (4 atoms): 4 s on 8 vCPUs (AMD EPYC).", "PBEsol single points on r²SCAN's structures, in the DFT code, 4 runs (240 atoms): 106 to 152 s each on 16 vCPUs (AMD EPYC 9755, Intel Xeon 6975P-C)."]}